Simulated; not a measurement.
{"formula": "AsSAt", "space_group": "P2_1/c", "property": "Bader charges", "method": {"name": "r²SCAN+rVV10, with Bader's analysis of the density", "program": "our DFT code", "known_error": "In our tests on over 100 crystals, our DFT code's and VASP's mean charges of an element differed by 0.01 e in the median, and by about 0.3 e at most, in perchlorates, where our DFT code's match a calculation with all the electrons."}, "notes": ["A Bader charge is not an oxidation state: in a salt it's usually smaller, and in an alloy it also counts how the atoms share the space.", "Our own script averages the atoms' charges, and gives any maximum of the density on a bond between two like atoms of a non-metal or metalloid to those atoms.", "The values leave out spin–orbit coupling.", "The remaining notes are on the crystal's structure and ground state.", "Nearly all the compounds of At from which the hull is built are copies of like elements' compounds, so a missing competing phase is likelier than usual.", "Spin–orbit coupling, left out unless a result names it, is strong in At. In our r²SCAN tests it raised four astatides' formation energies by 0.2 eV per At atom, lowered KAtF₄'s by as much, and narrowed the astatides' gaps by up to 0.9 eV.", "The gap in r²SCAN+rVV10 is typically 20 to 30% too narrow, by our tests.", "With spin–orbit coupling a gap in r²SCAN+rVV10 is usually too narrow, so it needn't be nearer the real one than the gap without."], "values": {"mean_charges_e": {"As": 0.7, "S": -0.58, "At": -0.12}, "mean_basin_volumes_Å3": {"As": 20.9, "S": 26.4, "At": 43.5}}, "structure": {"cell": {"a": 8.776, "b": 4.282, "c": 13.582, "beta": 134.6}, "sites": [["As", "4e", -0.0035, 0.1535, 0.3514], ["S", "4e", 0.2056, 0.031, 0.3148], ["At", "4e", 0.3194, 0.4925, 0.5864]], "relaxed_in": "r²SCAN+rVV10", "starting_structure": "a guess, made by putting other elements into another crystal's structure, with its cell estimated from like compounds, by learned potentials and a fit to DFT's volumes"}, "ground_state": {"method": "r²SCAN+rVV10", "program": "our DFT code", "energy_above_hull_meV_per_atom": 0, "magnetic_order": "none"}, "run_times": {"this_property": ["Our DFT code, r²SCAN+rVV10 single point with Bader charges (12 atoms, 108 k-points): 18 s on 16 vCPUs (Intel Xeon)."]}}